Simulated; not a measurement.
{"subject": "Segregation of Mg to the Σ11 (332)[1-10] symmetric tilt boundary of Al (fcc)", "series": ["Guests at the Σ11 (332)[1-10] symmetric tilt boundary of Al (fcc), in which the guest changes", "Mg at the grain boundaries of Al (fcc), in which the boundary changes", "Mg at the Σ11 (332)[1-10] symmetric tilt boundary of fcc metals, in which the host changes"], "method": "Plane-wave PAW r²SCAN, at a cutoff of 300 eV, with no spin–orbit coupling, zero-point energy or entropy. The periodic cell has 204 sites and one guest for every 1.12 nm² of the boundary, 8.5 Å from its images. Its size is fixed, and its second boundary, whose atoms are held, is 14.8 Å away. The learned potential PET-MAD proposed forms at the boundary from 24 starts. r²SCAN relaxed 6 of those forms, mostly the likeliest to be lowest. The perfect crystal, in a cell of 256 sites, was searched likewise. The starts had the guest both on sites and in holes, and an atom that it replaces goes to the perfect crystal. A guest beside a vacancy wasn't tried, and a large one may lie lower there. Relaxations ran to 0.015 eV/Å, looser than the program's default, on 3 k-points with a Gaussian smearing of 0.25 eV. Each energy is a single point on 17 k-points, at a smearing of 0.15 eV, with a search for lower electronic states, extrapolated to no smearing. In those the program solves a few k-points and interpolates to the rest, which isn't its default, and the search's trials take a coarser mesh. The other cells' meshes are about as dense. The other methods are such single points on r²SCAN's lowest structures, scaled to their own volume of Al: PBEsol (300 eV, lengths × 1.0048) and RPBE (300 eV, lengths × 1.0177). Neighbours are an element's atoms up to 1.25 times as far as its nearest. A Bader charge is left out where the program warned that the basins are ill-defined. A segregation energy is a form's energy less that of the guest's lowest form in the perfect crystal, so a negative one means that the boundary binds it. Whether the guest would dissolve or precipitate isn't tested.", "known_errors": "In our tests on 14 cases in metals, twice the area moved the lowest segregation energy by 0.04 eV on average (6% of the mean size, and at most 0.20 eV), and the change in the work of separation by 0.05 eV on average (5% of the mean size, and at most 0.39 eV). Harder searches on other potentials found a form over 0.05 eV lower, in the bulk or at the boundary, in none of 40 random cases, and on the faces in 1 of 40.", "lab_check": "This sort missed its lab check, of segregation energies in metals. Differences between guests' enthalpies in one metal were off by 0.43 eV, or 139% of their measured size. The median of three of our higher-energy boundaries stood for a polycrystal. Ours is the lowest site's energy at 0 K, while a measurement is made hot, and averages over many sites.", "clean_boundary": {"method": "r²SCAN", "crystal": "fcc", "sigma": 11, "disorientation_deg": 50.48, "energy_J_m2": 0.542, "excess_volume_A": 0.36, "work_of_separation_J_m2": 1.48, "roomiest_hole_radius_A": 2.29, "roomiest_hole_radius_in_the_bulk_A": 2.0, "repeat_in_coincidence_cells": 1, "found_by": "A search of 1,744 trials on interatomic potentials, ranked by the learned PET-MAD, varied the grains' slide, the boundary's number of atoms and its repeat, at the crystal's composition. r²SCAN relaxed the lowest candidates, and this is the lowest of those that ended soundly, or the simplest that ties with it."}, "in_the_perfect_crystal": [{"form": "in place of Al", "r²SCAN": {"site_without_the_guest": {"neighbours": "12 Al at a mean 2.82 Å", "Voronoi_volume_A3": 15.9}, "guest_to_neighbours_A": {"Al": [2.86, 2.86, 2.86, 2.86, 2.86, 2.86, 2.86, 2.86, 2.86, 2.86, 2.86, 2.86]}, "guest_Voronoi_volume_A3": 16.5, "largest_move_of_the_host_A": 0.03, "guest_Bader_charge_e": 1.55}}], "at_the_boundary": [{"form": "in place of Al, 1.9 Å from the plane (the roomiest site)", "such_places_per_nm2": 5.34, "r²SCAN": {"site_without_the_guest": {"neighbours": "11 Al at a mean 2.88 Å", "Voronoi_volume_A3": 18.0}, "guest_to_neighbours_A": {"Al": [2.85, 2.85, 2.86, 2.86, 2.93, 2.94, 2.94, 2.95, 3.13, 3.13, 3.14, 3.3, 3.54]}, "guest_Voronoi_volume_A3": 19.1, "largest_move_of_the_host_A": 0.16, "guest_Bader_charge_e": 1.53, "segregation_energy_eV": -0.25}}, {"form": "in place of Al, 0.6 Å from the plane", "such_places_per_nm2": 5.34, "r²SCAN": {"site_without_the_guest": {"neighbours": "12 Al at a mean 2.88 Å", "Voronoi_volume_A3": 17.0}, "guest_to_neighbours_A": {"Al": [2.84, 2.84, 2.85, 2.86, 2.87, 2.87, 2.96, 2.96, 2.97, 3.02, 3.03, 3.06]}, "guest_Voronoi_volume_A3": 17.9, "largest_move_of_the_host_A": 0.15, "guest_Bader_charge_e": 1.54, "segregation_energy_eV": -0.17}}, {"form": "in place of Al, 1.3 Å from the plane", "such_places_per_nm2": 5.34, "r²SCAN": {"site_without_the_guest": {"neighbours": "10 Al at a mean 2.81 Å", "Voronoi_volume_A3": 17.5}, "guest_to_neighbours_A": {"Al": [2.7, 2.81, 2.82, 2.88, 2.88, 2.94, 2.94, 2.97, 2.98, 3.05, 3.27]}, "guest_Voronoi_volume_A3": 18.9, "largest_move_of_the_host_A": 0.28, "guest_Bader_charge_e": 1.52, "segregation_energy_eV": -0.09}}, {"form": "in place of Al, 1.7 Å from the plane", "such_places_per_nm2": 5.34, "r²SCAN": {"site_without_the_guest": {"neighbours": "12 Al at a mean 2.83 Å", "Voronoi_volume_A3": 16.0}, "guest_to_neighbours_A": {"Al": [2.79, 2.79, 2.82, 2.85, 2.85, 2.86, 2.86, 2.89, 2.89, 2.94, 2.95, 2.95]}, "guest_Voronoi_volume_A3": 16.7, "largest_move_of_the_host_A": 0.16, "guest_Bader_charge_e": 1.55, "segregation_energy_eV": -0.01}}, {"form": "in place of Al, 3.4 Å from the plane (the tightest site)", "such_places_per_nm2": 5.34, "r²SCAN": {"site_without_the_guest": {"neighbours": "12 Al at a mean 2.82 Å", "Voronoi_volume_A3": 15.9}, "guest_to_neighbours_A": {"Al": [2.82, 2.82, 2.82, 2.82, 2.84, 2.85, 2.85, 2.86, 2.87, 2.87, 2.88, 3.0]}, "guest_Voronoi_volume_A3": 16.5, "largest_move_of_the_host_A": 0.11, "guest_Bader_charge_e": 1.55, "segregation_energy_eV": 0.01}}, {"form": "in place of Al, 3.8 Å from the plane", "such_places_per_nm2": 5.34, "r²SCAN": {"site_without_the_guest": {"neighbours": "12 Al at a mean 2.83 Å", "Voronoi_volume_A3": 16.0}, "guest_to_neighbours_A": {"Al": [2.85, 2.85, 2.85, 2.85, 2.86, 2.86, 2.86, 2.87, 2.87, 2.87, 2.88, 2.9]}, "guest_Voronoi_volume_A3": 16.6, "largest_move_of_the_host_A": 0.13, "guest_Bader_charge_e": 1.55, "segregation_energy_eV": 0.02}}], "lowest_form": {"segregation_energy_eV": {"r²SCAN": -0.25, "PBEsol": -0.23, "RPBE": -0.23}, "agreement": "The methods agree on the sign. In r²SCAN, PBEsol and RPBE the boundary binds the guest. They span 0.02 eV, or 8% of the largest."}, "cohesion": {"method": "The cell is parted at the weakest cut that was found for the clean boundary (others may be as weak) by 13 Å of vacuum, with a dipole correction, and relaxed. The change in the work of separation is the guest's energy on the faces less that in its lowest form at the boundary (Rice and Wang's measure), so a positive one strengthens it and a negative one embrittles it. This is ideal brittle parting, with no plasticity, and it matters only as far as the guest gathers there. r²SCAN relaxed 3 of the potential's forms on the faces.", "lab_check": "This sort passed its lab check, of the sign of a guest's effect on cohesion in metals. Most of those measurements are loose, and the size of the change is unchecked.", "with_the_guest_in_its_lowest_form_on_or_just_under_either_face": {"form": "in place of Al, 0.4 Å beyond the outermost plane of a face", "r²SCAN": {"site_without_the_guest": {"neighbours": "7 Al at a mean 2.79 Å"}, "guest_off_that_site_A": 0.39, "guest_to_neighbours_A": {"Al": [2.89, 2.89, 2.94, 2.94, 2.95, 2.95, 2.98]}, "largest_move_of_the_host_A": 0.14, "guest_Bader_charge_e": 1.39, "change_in_work_function_eV": -0.15, "segregation_energy_eV": -0.53}, "change_in_work_of_separation_eV_per_guest": {"r²SCAN": -0.27, "PBEsol": -0.26, "RPBE": -0.21}, "at_this_coverage": {"r²SCAN": {"J_m2": -0.04, "percent_of_the_clean_work": -2.6}}, "agreement": "The methods agree on the sign. In r²SCAN, PBEsol and RPBE it lowers the work of separation of the boundary. They span 0.06 eV, or 22% of the largest."}, "with_the_guest_left_where_that_cut_finds_it": {"form": "in place of Al, 1.2 Å beneath the outermost plane of a face, though open to the vacuum", "r²SCAN": {"site_without_the_guest": {"neighbours": "9 Al at a mean 2.81 Å"}, "guest_off_that_site_A": 0.47, "guest_to_neighbours_A": {"Al": [2.86, 2.86, 2.86, 2.86, 2.88, 2.89, 3.1, 3.12, 3.12]}, "largest_move_of_the_host_A": 0.13, "change_in_work_function_eV": -0.04, "segregation_energy_eV": -0.26}, "change_in_work_of_separation_eV_per_guest": {"r²SCAN": -0.01, "PBEsol": -0.05, "RPBE": -0.02}, "at_this_coverage": {"r²SCAN": {"J_m2": 0.0, "percent_of_the_clean_work": -0.1}}, "agreement": "In r²SCAN, PBEsol and RPBE the value is within 0.05 eV of zero."}}, "structure": {"about": "The lowest form at the boundary, relaxed in r²SCAN, in Å, from the guest outwards. The boundary is normal to z.", "cell": [[8.474, 0.0, 0.0], [0.0, 13.249, 0.0], [0.0, 0.0, 29.687]], "atoms": "Mg 0.00 0.00 0.00; Al 1.44 -2.27 -0.94; Al -1.45 -2.27 -0.94; Al -2.86 0.10 -0.12; Al 2.86 0.10 -0.12; Al -1.44 0.83 2.42; Al 1.45 0.83 2.42; Al -1.43 2.58 0.02; Al 1.43 2.58 0.02; Al 1.40 1.32 -2.46; Al -0.01 -1.03 -2.96; Al -1.43 1.33 -2.46; Al 0.00 -1.50 2.94; Al 0.00 -3.38 1.07; Al 0.00 3.21 2.28; Al 2.81 -1.03 -2.98; Al -2.84 -1.03 -2.98; Al -0.01 3.76 -2.11; Al 2.83 -1.53 2.95; Al -2.83 -1.53 2.95; Al -2.83 -3.42 1.08; Al 2.83 -3.42 1.08; Al 4.23 -2.22 -0.91; Al -2.83 3.23 2.29; Al 2.84 3.23 2.29; Al -0.01 -4.72 -1.29; Al -4.23 0.80 2.36; Al -4.24 2.58 0.01; Al 4.22 1.33 -2.46; Al 0.00 1.96 4.68; Al 1.40 -3.48 -3.42; Al -1.43 -3.48 -3.42; Al -0.01 5.09 0.41; Al 2.81 3.76 -2.11; Al -2.84 3.76 -2.11; Al 1.39 0.17 -5.08; Al 1.41 -0.40 5.08; Al -1.44 0.17 -5.09; Al -1.42 -0.41 5.08; Al -0.02 2.56 -4.65; Al 1.41 -4.02 3.36; Al -1.41 -4.02 3.36; Al 2.82 -4.73 -1.29; Al -2.84 -4.73 -1.29; Al 2.83 1.96 4.68; Al -2.83 1.96 4.68; Al 2.82 5.10 0.42; Al -2.83 5.10 0.42; Al -0.03 -2.25 -5.52; Al 2.80 2.55 -4.65; Al -2.85 2.55 -4.65; Al 1.41 -5.83 1.04; Al -1.41 -5.83 1.04; Al -0.01 -2.82 5.48; Al 1.41 4.46 4.26; Al -1.41 4.46 4.26; Al 4.22 -3.47 -3.41; Al 1.40 6.18 -1.71; Al -1.42 6.18 -1.71; Al 2.80 -2.25 -5.52; Al -2.85 -2.25 -5.52; Al 4.21 0.17 -5.09; Al 4.23 -0.40 5.08; Al 1.39 4.96 -4.25; Al -1.43 4.96 -4.25; Al -4.24 -4.03 3.37; Al 2.82 -2.82 5.49; Al -2.83 -2.82 5.49; Al -0.02 -5.87 -3.86; Al -0.01 0.79 7.23; Al -4.24 -5.84 1.05; Al -0.04 1.38 -7.22; Al 0.00 -6.48 3.51; Al 4.23 4.46 4.27; Al 2.81 -5.88 -3.86; Al -2.84 -5.88 -3.86; Al 1.40 3.20 6.77; Al -1.42 3.20 6.77; Al 4.23 6.17 -1.71; Al 1.39 -4.66 -5.98; Al -1.44 -4.66 -5.98; Al 4.22 4.96 -4.25; Al 2.81 0.79 7.23; Al -2.84 0.79 7.23; Al 1.38 -1.03 -7.63; Al -1.45 -1.03 -7.62; Al 2.79 1.39 -7.23; Al 2.82 -6.48 3.51; Al -2.82 -6.48 3.51; Al -2.86 1.39 -7.23; Al 1.40 -1.63 7.62; Al 1.38 3.79 -6.81; Al -1.43 -1.63 7.62; Al -1.44 3.79 -6.81; Al 1.40 -5.26 5.84; Al -1.43 -5.26 5.84; Al -0.01 5.64 6.34; Al 4.23 3.20 6.78; Al 4.21 -4.66 -5.98; Al 4.20 -1.03 -7.63; Al -0.04 -3.44 -8.09; Al 4.22 -1.63 7.62; Al 4.21 3.79 -6.82; Al -0.02 6.18 -6.39; Al 4.22 -5.26 5.84; Al 2.81 5.64 6.34; Al -2.84 5.64 6.34; Al -0.02 -4.04 8.02; Al 2.79 -3.44 -8.09; Al -2.86 -3.44 -8.09; Al 2.80 6.18 -6.39; Al -2.85 6.18 -6.39; Al 2.80 -4.04 8.02; Al -2.84 -4.04 8.02; Al 1.39 2.00 9.34; Al -1.43 2.00 9.34; Al -0.02 -0.42 9.76; Al -0.05 0.17 -9.77; Al 1.37 2.59 -9.35; Al -1.45 2.59 -9.36; Al -0.03 4.41 8.88; Al 2.78 0.17 -9.77; Al 2.80 -0.42 9.76; Al -2.85 -0.42 9.76; Al -2.87 0.17 -9.77; Al -0.03 5.02 -8.99; Al 2.80 4.41 8.89; Al -2.85 4.41 8.89; Al 1.38 -5.87 -8.52; Al 4.21 2.00 9.35; Al -1.45 -5.87 -8.52; Al 1.37 -2.18 -10.19; Al -1.46 -2.18 -10.19; Al 4.20 2.59 -9.36; Al 1.38 -2.81 10.19; Al -1.44 -2.81 10.18; Al 2.79 5.02 -8.99; Al -2.86 5.02 -8.99; Al 1.39 -6.42 8.46; Al -1.44 -6.42 8.46; Al 4.20 -5.87 -8.52; Al 4.19 -2.18 -10.19; Al 4.21 -2.81 10.19; Al 4.21 -6.42 8.46; Al -0.05 -4.68 -10.60; Al -0.04 -5.22 10.60; Al -0.04 3.21 11.46; Al 2.78 -4.68 -10.60; Al -2.87 -4.68 -10.60; Al 1.38 0.77 11.88; Al -1.45 0.77 11.88; Al 1.36 1.29 -11.89; Al -1.46 1.29 -11.89; Al -0.05 3.80 -11.47; Al 2.79 -5.22 10.59; Al -2.86 -5.22 10.59; Al 2.79 3.21 11.46; Al -2.86 3.21 11.46; Al 2.77 3.80 -11.47; Al 1.38 5.62 10.99; Al -2.88 3.80 -11.47; Al -1.45 5.62 10.99; Al -0.03 -1.59 12.36; Al -0.05 -1.02 -12.53; Al 4.20 0.77 11.88; Al 4.18 1.29 -11.89; Al 2.79 -1.59 12.36; Al -2.86 -1.59 12.36; Al 2.77 -1.02 -12.53; Al -2.88 -1.02 -12.53; Al 1.36 6.25 -11.31; Al -1.46 6.25 -11.31; Al 4.20 5.62 11.00; Al 1.36 -3.44 -12.57; Al -1.46 -3.44 -12.57; Al 1.37 -4.03 12.72; Al -1.45 -4.02 12.72; Al 4.18 6.25 -11.31; Al 4.18 -3.44 -12.57; Al 4.20 -4.02 12.72; Al -0.05 1.94 13.97; Al 1.36 3.18 -13.75; Al -1.46 3.18 -13.75; Al 1.37 4.46 13.56; Al -1.46 4.46 13.56; Al 2.78 1.95 13.97; Al -2.87 1.95 13.97; Al -0.05 -6.44 13.14; Al 4.18 3.18 -13.75; Al 1.36 -0.37 14.68; Al -1.46 -0.37 14.68; Al 4.19 4.46 13.56; Al -0.05 5.60 -13.79; Al 2.78 -6.44 13.14; Al -2.87 -6.44 13.14; Al -0.05 -2.82 14.84; Al 2.77 5.60 -13.79; Al -2.88 5.60 -13.79; Al 4.18 -0.37 14.68; Al 2.77 -2.82 14.84; Al -2.88 -2.82 14.84; Al 1.36 -5.33 -14.43; Al -1.46 -5.33 -14.43; Al 4.18 -5.33 -14.43"}, "run_times": ["relaxations with the learned potential PET-MAD, which propose the guest's sites, 3 runs (204 to 256 atoms): 143 to 500 s each on 16 vCPUs (AMD EPYC, Intel Xeon).", "r²SCAN relaxation, 17 runs (204 to 257 atoms): 44 to 199 s each on 8 vCPUs (AMD EPYC, AMD EPYC 9755, Intel Xeon).", "r²SCAN single point, with a search for lower electronic states, in the DFT code, 2 runs (256 atoms): 177 to 224 s each on 32 vCPUs (AMD EPYC, Intel Xeon).", "PBEsol stresses of the perfect crystal, for its lattice, in the DFT code (1 atoms): 4 s on 16 vCPUs (AMD EPYC).", "PBEsol single point, with a search for lower electronic states, in the DFT code, 7 runs (204 to 256 atoms): 13 to 28 s each on one H100.", "RPBE stresses of the perfect crystal, for its lattice, in the DFT code (1 atoms): 4 s on 16 vCPUs (AMD EPYC).", "RPBE single point, with a search for lower electronic states, in the DFT code, 7 runs (204 to 256 atoms): 14 to 27 s each on one H100.", "r²SCAN single point, with a search for lower electronic states, in the DFT code, 8 runs (204 atoms): 218 to 521 s each on 16 vCPUs (Intel Xeon, Intel Xeon 6975P-C).", "r²SCAN single point, with a search for lower electronic states, in the DFT code, 2 runs (204 atoms): 24 to 25 s each on one H100."]}